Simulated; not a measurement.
{"formula": "NaAgCO3", "space_group": "C2/c", "property": "orbital make-up of the electronic states", "method": {"name": "r²SCAN, with Löwdin's projections of the states", "program": "our DFT code", "known_error": "In our tests on 61 crystals, our DFT code and VASP agreed within 0.05 eV on a centre and 1 point on a share nine times in ten, but another choice of orbitals often changes a share by 10 to 60% of itself, and typically moves a centre by 0.1 eV, or by 0.3 for an early metal's d and 0.7 for a metal's p."}, "notes": ["Our DFT code projects the states on free atoms' orbitals, made orthogonal by Löwdin's method, and our own script averages over energy, so counts and shares are approximate.", "A shell's centre is the mean energy of the middle 80% of its filled states, over all its element's atoms, and its marks are the means around their 10% and 90% points. Its count includes its share of the bonds, so a formally empty shell has one too.", "What a shell has below the lowest energy that is counted, as in the 2s bands of N, O and F, is left out, so its count can be short.", "Energies are from the valence-band top, and states are counted down to −12 eV. A shell may have gaps between its marks, so its centre is a mean and needn't be a level. Weight in a distant band can pull a mark far out, and the centre too.", "The shares of the highest filled and the lowest empty state are means over any states that are degenerate with them. Those within 0.3 eV can differ, since a flatter band nearby can outweigh that state.", "The remaining notes are on the crystal's structure and ground state.", "r²SCAN puts Cu's and Ag's filled d levels too high, so such a compound's gap is typically 0.8 to 1.5 eV too narrow, and can close."], "caution": "Some of these results are doubtful; see the notes after them.", "values": {"filled_shells": {"Ag 4d": {"electrons_per_atom": 9.7, "centre_eV": -3.37, "lower_mark_eV": -4.7, "upper_mark_eV": -1.8}, "C 2p": {"electrons_per_atom": 1.4, "centre_eV": -6.72, "lower_mark_eV": -7.8, "upper_mark_eV": -5.5}, "O 2p": {"electrons_per_atom": 4.8, "centre_eV": -3.93, "lower_mark_eV": -8.1, "upper_mark_eV": -1.3}}, "shares_within_0.3_eV_of_the_valence_band_top_percent": {"O 2p": 56, "Ag 4d": 37, "the rest": 7}, "shares_within_0.3_eV_of_the_conduction_band_bottom_percent": {"O 2p": 25, "Ag 4d": 19, "C 2p": 1, "the rest": 54}, "shares_of_the_highest_filled_state_percent": {"O 2p": 58, "Ag 4d": 36, "the rest": 6}, "shares_of_the_lowest_empty_state_percent": {"O 2p": 21, "Ag 4d": 20, "the rest": 59}}, "structure": {"cell": {"a": 20.205, "b": 5.99, "c": 5.187, "beta": 103.23}, "sites": [["Na", "8f", 0.1879, 0.21, 0.1773], ["Ag", "4e", 0, 0.1451, 0.25], ["Ag", "4e", 0, 0.6383, 0.25], ["C", "8f", 0.1357, 0.236, 0.64], ["O", "8f", 0.1036, 0.1429, 0.4216], ["O", "8f", 0.106, 0.3525, 0.7897], ["O", "8f", 0.1998, 0.2068, 0.709]], "relaxed_in": "r²SCAN", "starting_structure": "a guess, made by putting other elements into another crystal's structure, and relaxing or resizing it with learned potentials"}, "ground_state": {"method": "r²SCAN", "program": "our DFT code", "energy_above_hull_meV_per_atom": 7, "magnetic_order": "none"}, "notes_on_the_results": {"notes": ["The rest of the states lies in shells that aren't named, such as most elements' outer s, or in no orbital, as between the atoms. At the conduction-band bottom it is so large that the named shells are a poor description. Most metals' empty p shells aren't projected on, so their neighbours' counts and shares take in part of that weight.", "The remaining notes are on the crystal's structure and ground state.", "The crystal's relaxation began in space group P1 with 24 atoms in the primitive cell, and ended within 0.03 Å of the higher symmetry of space group C2/c.", "The crystal lies 7 meV per atom above another structure of this formula, one from our own calculations in space group P2_1/c."]}, "run_times": {"this_property": ["Our DFT code, r²SCAN single point with density of states (24 atoms, 75 k-points, 660-point k-mesh for the density of states): 38 s on 16 vCPUs (AMD EPYC)."]}}